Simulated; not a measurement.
{"material": "R-3m RbLuSe₂(0001) on Cmcm BaPdS₂(010)", "family": "junctions of semiconductors and insulators", "design": {"substrate": "BaPdS2", "film": "RbLuSe2", "fit": 1}, "method": "One abrupt interface between two stoichiometric slabs in vacuum, at 0 K, with the film strained to the substrate. Indices are on the axes of each space group's standard setting. Each crystal was relaxed beforehand in r²SCAN+rVV10 in VASP. The learned potential PET-MAD ranked its faces and endings, and with D3 chose the arrangement, and but for magnetic metals and some other magnets set the film's thinning and inner displacements and each slab's far face, which DFT holds as they are. r²SCAN+rVV10 in our DFT code (PAW, 480 eV, dipole correction) relaxed up to 6 Å on each side of the interface, and the same atoms of each slab alone, for up to three pairs of endings. The values are those of the pair with the highest work of separation less the cost of its two cuts, which is the potential's less what the bare slabs gain in DFT. Band edges are those of the unstrained bulk crystals in HSE06, plus any spin–orbit shift from r²SCAN in VASP, lined up by the atoms' potentials in each slab's middle, and followed to the interface along any field there.", "check_against_measurements": {"summary": "The valence offsets were compared with published measurements on 103 pairs, whatever face was measured, and the conduction offsets on 40, many of them derived from measured gaps. They were 0.91 and 0.93 eV off (root mean square). Half of the valence offsets were within 0.38 eV, but 19 missed by over 1 eV, and the worst by 3.9 eV. Sorted afterwards, those with a face that is said to be made neutral by a partly filled plane, or with a warning of a field, did no better than predicting no change, and those with a gap of over 6 eV were about 1.2 eV off. The work and the dipole are unchecked. About a fifth of the library was added after this comparison: most of its magnets, ordered alloys and semimetals, every crystal of over 24 atoms, and those with Pr, Nd or a noble gas.", "properties": {"valence offset": {"bar": "missed, with a mean error in a change of 0.92 eV, against a bar of 0.35 and 1.76 for predicting no change", "least_change_taken_as_resolved": "0.95 eV"}, "conduction offset": {"bar": "missed, with a mean error in a change of 0.70 eV, against a bar of 0.35 and 1.42 for predicting no change", "least_change_taken_as_resolved": "0.95 eV"}}}, "known_limit": "Where our DFT code holds a lanthanide's 4f shell in the core, it uses pslibrary's PAW files with an added f projector. That projector was set by agreement with VASP, so a repeat in VASP isn't wholly independent.", "warnings": ["The 4f electrons of Lu are held in the core, as for a trivalent atom, by pslibrary's PAW files with an added f projector that was set by agreement with VASP.", "Nothing tests how far the two crystals would react in time, or whether this interface could be grown. Other faces, endings or oxygen contents can give very different values."], "caution": "Some of these results are doubtful; see the notes after them.", "substrate": {"formula": "BaPdS2", "space_group": "Cmcm", "lattice_lengths_A": [6.777, 10.667, 5.605], "face": "(010)", "cells_in_the_ending": 1, "outer_planes_before_relaxing": "Ba, S₂ at 0.6 Å, Pd₂ at 1.6 Å, S₂ at 2.6 Å", "on_the_relaxed_bare_face": "each element's outermost atom lies at a depth of 0.0 Å for Ba, 0.4 Å for S and 1.4 Å for Pd", "hse06_gap_eV": 1.2, "r2scan_rvv10_gap_without_spin_orbit_coupling_eV": 0.33, "spin_orbit_coupling_included": true, "bare_ionisation_energy_eV": 4.15, "bare_electron_affinity_eV": 2.95}, "film": {"formula": "RbLuSe2", "space_group": "R-3m", "lattice_lengths_A": [4.111, 4.111, 23.668], "face": "(0001)", "cells_in_the_ending": 2, "outer_planes_before_relaxing": "Rb, Se₂ at 2.4 Å", "on_the_relaxed_bare_face": "each element's outermost atom lies at a depth of 0.0 Å for Rb, 2.1 Å for Se and 3.6 Å for Lu", "note": "The lattice lengths are the unstrained crystal's, and the bare levels the strained film's.", "hse06_gap_eV": 2.65, "r2scan_rvv10_gap_without_spin_orbit_coupling_eV": 2.34, "spin_orbit_coupling_included": true, "bare_ionisation_energy_eV": 1.48, "bare_electron_affinity_eV": -1.17}, "fit": "8 cells of RbLuSe₂(0001) on 3 of BaPdS₂(010), with [1-100] along [100], in 114.0 Å² and 216 atoms; the film is strained by +2.2% and −4.8% in the plane and +1.1% along its normal", "values": {"valence_offset_eV": 0.86, "conduction_offset_eV": 2.31, "work_of_separation_J_per_m2": 0.58, "shortest_distance_across_A": 3.12, "interface_dipole_eV": -1.81, "alignment": "staggered (type II), with the lower conduction edge in BaPdS₂ and the higher valence edge in RbLuSe₂"}, "standard_errors": {"valence_offset_eV": 0.2, "conduction_offset_eV": 0.2, "interface_dipole_eV": 0.2}, "definitions": {"valence_offset_eV": "The film's valence edge less the substrate's.", "conduction_offset_eV": "The film's conduction edge less the substrate's.", "work_of_separation_J_per_m2": "The energy to part the interface into two relaxed slabs, with the film still strained.", "shortest_distance_across_A": "The shortest distance between an atom of the substrate and one of the film.", "interface_dipole_eV": "How far joining raises the film's levels against the substrate's, from where a common vacuum level puts them.", "standard_errors": "Rough allowances for tied endings, a field in a slab, charge in r²SCAN's bands or a semimetal's gap on the k-mesh. They aren't statistical, and leave out the method's own error."}, "search": ["the learned potential PET-MAD, with D3's dispersion, relaxed 32 placings, and has a work of separation of 0.69 J/m² for this one", "BaPdS₂ ends, before relaxing and in one cell of its face, in Ba, S₂ at 0.6 Å, Pd₂ at 1.6 Å, S₂ at 2.6 Å", "RbLuSe₂(0001) is made neutral by a partly filled outer plane, and ends, before relaxing and in 2 cells of its face, in Rb, Se₂ at 2.4 Å"], "other_endings": [], "bonding": "shortest distance across 3.12 Å (Rb–S, the film's atom first); contacts within 1.17 times their covalent radii and 0.7 Å of both atoms' shortest: Rb–S 7.0 per nm² at 3.12–3.61 Å, Rb–Pd 4.4 per nm² at 3.43–3.87 Å, Rb–Ba 3.5 per nm² at 3.84–4.00 Å", "structure": {"cell_A": [[0.0, 6.777, 0.0], [-16.814, 0.0, 0.0], [0.0, 0.0, 64.0]], "symbols": "Ba S S Pd Pd S S Ba Ba S S Pd Pd S S Ba Ba S S Pd Pd S S Ba Ba S S Pd Pd S S Ba Ba S S Pd Pd S S Ba Ba S S Pd Pd S S Ba Ba S S Pd Pd S S Ba Ba S S Pd Pd S S Ba Ba S S Pd Pd S S Ba Ba S S Pd Pd S S Ba Ba S S Pd Pd S S Ba Ba S S Pd Pd S S Ba Ba S S Pd Pd S S Ba Ba S S Pd Pd S S Ba Ba S S Pd Pd S S Ba Rb Se Se Lu Lu Se Se Rb Rb Se Se Lu Lu Se Se Rb Rb Se Se Lu Lu Se Se Rb Rb Se Se Lu Lu Se Se Rb Rb Se Se Lu Lu Se Se Rb Rb Se Se Lu Lu Se Se Rb Rb Se Se Lu Lu Se Se Rb Rb Se Se Lu Lu Se Se Rb Rb Se Se Lu Lu Se Se Rb Rb Se Se Lu Lu Se Se Rb Rb Se Se Lu Lu Se Se Rb Rb Se Se Lu Lu Se Se Rb", "substrate_atoms": 120, "positions_from_the_learned_potential_A": [[-9.81, 3.39, 7.27], [-7.01, 1.62, 7.6], [-7.01, 5.17, 7.61], [-8.4, 0.01, 8.66], [-11.21, 0.01, 8.65], [-9.81, 5.17, 9.72], [-9.81, 1.62, 9.72], [-7.0, 3.39, 10.3], [-9.81, 0.0, 12.43], [-7.01, 5.0, 13.0], [-7.01, 1.78, 13.0], [-8.41, 3.39, 14.03], [-11.21, 3.39, 14.03], [-9.81, 1.78, 15.06], [-9.81, 5.0, 15.06], [-7.01, 0.0, 15.64], [-9.81, 3.39, 17.76], [-7.01, 1.61, 18.34], [-7.01, 5.17, 18.34], [-8.41, 0.0, 19.36], [-11.21, 0.0, 19.36], [-9.81, 5.17, 20.39], [-9.81, 1.61, 20.39], [-7.01, 3.39, 20.97], [-9.81, 0.0, 23.09], [-7.01, 5.0, 23.67], [-7.01, 1.78, 23.67], [-8.41, 3.39, 24.7], [-11.21, 3.39, 24.7], [-9.81, 1.78, 25.73], [-9.81, 5.0, 25.73], [-7.01, 0.0, 26.3], [-9.81, 3.38, 28.39], [-7.01, 1.62, 29.03], [-7.01, 5.14, 29.03], [-8.43, 6.77, 30.05], [-11.22, 6.78, 30.04], [-9.85, 5.12, 31.06], [-9.83, 1.64, 31.07], [-7.02, 3.37, 31.55], [-4.21, 3.39, 7.27], [-1.4, 1.62, 7.6], [-1.4, 5.17, 7.61], [-2.8, 0.01, 8.66], [-5.61, 0.01, 8.65], [-4.2, 5.17, 9.72], [-4.2, 1.62, 9.72], [-1.4, 3.39, 10.3], [-4.2, 0.0, 12.43], [-1.4, 5.0, 13.0], [-1.4, 1.78, 13.0], [-2.8, 3.39, 14.03], [-5.6, 3.39, 14.03], [-4.2, 1.78, 15.06], [-4.2, 5.0, 15.06], [-1.4, 0.0, 15.64], [-4.2, 3.39, 17.76], [-1.4, 1.61, 18.34], [-1.4, 5.17, 18.34], [-2.8, 0.0, 19.36], [-5.6, 0.0, 19.36], [-4.2, 5.17, 20.39], [-4.2, 1.61, 20.39], [-1.4, 3.39, 20.97], [-4.2, 0.0, 23.09], [-1.4, 5.0, 23.67], [-1.4, 1.78, 23.67], [-2.8, 3.39, 24.7], [-5.6, 3.39, 24.7], [-4.2, 1.78, 25.73], [-4.2, 5.0, 25.73], [-1.4, 0.0, 26.3], [-4.2, 3.38, 28.37], [-1.37, 1.63, 29.04], [-1.36, 5.15, 29.03], [-2.77, 6.77, 30.06], [-5.59, 6.77, 30.03], [-4.18, 5.11, 31.02], [-4.19, 1.64, 31.03], [-1.48, 3.4, 31.56], [-15.42, 3.39, 7.27], [-12.61, 1.62, 7.6], [-12.61, 5.17, 7.61], [-14.01, 0.01, 8.66], [-0.0, 0.01, 8.65], [-15.41, 5.17, 9.72], [-15.41, 1.62, 9.72], [-12.61, 3.39, 10.3], [-15.41, 0.0, 12.43], [-12.61, 5.0, 13.0], [-12.61, 1.78, 13.0], [-14.01, 3.39, 14.03], [0.0, 3.39, 14.03], [-15.41, 1.78, 15.06], [-15.41, 5.0, 15.06], [-12.61, 0.0, 15.64], [-15.41, 3.39, 17.76], [-12.61, 1.61, 18.34], [-12.61, 5.17, 18.34], [-14.01, 0.0, 19.36], [0.0, 0.0, 19.36], [-15.41, 5.17, 20.39], [-15.41, 1.61, 20.39], [-12.61, 3.39, 20.97], [-15.41, 0.0, 23.09], [-12.61, 5.0, 23.67], [-12.61, 1.78, 23.67], [-14.01, 3.39, 24.7], [0.0, 3.39, 24.7], [-15.41, 1.78, 25.73], [-15.41, 5.0, 25.73], [-12.61, 0.0, 26.3], [-15.41, 3.39, 28.43], [-12.62, 1.63, 29.0], [-12.62, 5.15, 29.0], [-14.01, 6.78, 30.05], [-16.77, 0.0, 30.06], [-15.38, 5.16, 31.14], [-15.38, 1.62, 31.15], [-12.58, 3.4, 31.51], [-13.05, 6.12, 56.73], [-13.05, 1.7, 54.6], [-15.15, 5.03, 54.58], [-13.05, 3.95, 53.02], [-15.15, 0.6, 53.05], [-13.05, 6.27, 51.48], [-15.15, 2.88, 51.46], [-15.15, 5.22, 49.09], [-13.04, 1.83, 49.09], [-15.15, 0.68, 46.65], [-13.04, 4.07, 46.65], [-15.15, 2.96, 45.1], [-13.04, 6.35, 45.1], [-15.15, 5.24, 43.55], [-13.04, 1.85, 43.55], [-13.04, 4.09, 41.11], [-15.15, 0.7, 41.11], [-13.05, 6.42, 38.72], [-15.14, 3.09, 38.77], [-13.05, 1.98, 37.2], [-15.14, 5.33, 37.1], [-13.03, 4.22, 35.53], [-15.14, 0.93, 35.71], [-13.12, 6.76, 33.37], [-0.44, 6.12, 56.73], [-0.44, 1.7, 54.6], [-2.54, 5.03, 54.58], [-0.44, 3.95, 53.02], [-2.54, 0.6, 53.05], [-0.44, 6.27, 51.48], [-2.54, 2.88, 51.46], [-2.54, 5.22, 49.09], [-0.43, 1.83, 49.09], [-2.54, 0.68, 46.65], [-0.43, 4.07, 46.65], [-2.54, 2.96, 45.1], [-0.43, 6.35, 45.1], [-2.54, 5.24, 43.55], [-0.43, 1.85, 43.55], [-0.43, 4.09, 41.11], [-2.54, 0.7, 41.11], [-0.42, 6.43, 38.73], [-2.52, 3.08, 38.79], [-0.42, 1.98, 37.21], [-2.54, 5.34, 37.14], [-0.46, 4.22, 35.55], [-2.51, 0.93, 35.72], [-0.37, 6.75, 33.45], [-4.64, 6.12, 56.73], [-4.64, 1.7, 54.6], [-6.74, 5.03, 54.58], [-4.64, 3.95, 53.02], [-6.75, 0.6, 53.05], [-4.64, 6.27, 51.48], [-6.74, 2.88, 51.46], [-6.74, 5.22, 49.09], [-4.64, 1.83, 49.09], [-6.74, 0.68, 46.65], [-4.64, 4.07, 46.65], [-6.74, 2.96, 45.1], [-4.64, 6.35, 45.1], [-6.74, 5.24, 43.55], [-4.64, 1.85, 43.55], [-4.64, 4.09, 41.11], [-6.74, 0.7, 41.11], [-4.63, 6.43, 38.76], [-6.74, 3.08, 38.8], [-4.63, 1.99, 37.24], [-6.73, 5.34, 37.17], [-4.64, 4.21, 35.63], [-6.75, 0.94, 35.75], [-4.64, 6.72, 33.62], [-8.85, 6.12, 56.73], [-8.84, 1.7, 54.6], [-10.95, 5.03, 54.58], [-8.85, 3.95, 53.02], [-10.95, 0.6, 53.05], [-8.84, 6.27, 51.48], [-10.95, 2.88, 51.46], [-10.94, 5.22, 49.09], [-8.84, 1.83, 49.09], [-10.94, 0.68, 46.65], [-8.84, 4.07, 46.65], [-10.94, 2.96, 45.1], [-8.84, 6.35, 45.1], [-10.94, 5.24, 43.55], [-8.84, 1.85, 43.55], [-8.84, 4.09, 41.11], [-10.94, 0.7, 41.11], [-8.86, 6.43, 38.75], [-10.96, 3.09, 38.77], [-8.86, 1.99, 37.23], [-10.94, 5.34, 37.12], [-8.8, 4.21, 35.61], [-10.98, 0.93, 35.7], [-8.87, 6.73, 33.58]], "relaxed_positions_A": [[-9.81, 3.39, 7.27], [-7.01, 1.62, 7.6], [-7.01, 5.17, 7.61], [-8.4, 0.01, 8.66], [-11.21, 0.01, 8.65], [-9.81, 5.17, 9.72], [-9.81, 1.62, 9.72], [-7.0, 3.39, 10.3], [-9.81, 0.0, 12.43], [-7.01, 5.0, 13.0], [-7.01, 1.78, 13.0], [-8.41, 3.39, 14.03], [-11.21, 3.39, 14.03], [-9.81, 1.78, 15.06], [-9.81, 5.0, 15.06], [-7.01, 0.0, 15.64], [-9.81, 3.39, 17.76], [-7.01, 1.61, 18.34], [-7.01, 5.17, 18.34], [-8.41, 0.0, 19.36], [-11.21, 0.0, 19.36], [-9.81, 5.17, 20.39], [-9.81, 1.61, 20.39], [-7.01, 3.39, 20.97], [-9.81, 0.0, 23.09], [-7.01, 5.0, 23.67], [-7.01, 1.78, 23.67], [-8.41, 3.39, 24.7], [-11.21, 3.39, 24.7], [-9.81, 1.78, 25.73], [-9.81, 5.0, 25.73], [-7.01, 0.0, 26.3], [-9.82, 3.38, 28.41], [-7.01, 1.62, 29.05], [-7.01, 5.14, 29.05], [-8.42, 6.77, 30.03], [-11.22, 6.78, 30.03], [-9.85, 5.14, 31.02], [-9.83, 1.63, 31.03], [-6.99, 3.37, 31.65], [-4.21, 3.39, 7.27], [-1.4, 1.62, 7.6], [-1.4, 5.17, 7.61], [-2.8, 0.01, 8.66], [-5.61, 0.01, 8.65], [-4.2, 5.17, 9.72], [-4.2, 1.62, 9.72], [-1.4, 3.39, 10.3], [-4.2, 0.0, 12.43], [-1.4, 5.0, 13.0], [-1.4, 1.78, 13.0], [-2.8, 3.39, 14.03], [-5.6, 3.39, 14.03], [-4.2, 1.78, 15.06], [-4.2, 5.0, 15.06], [-1.4, 0.0, 15.64], [-4.2, 3.39, 17.76], [-1.4, 1.61, 18.34], [-1.4, 5.17, 18.34], [-2.8, 0.0, 19.36], [-5.6, 0.0, 19.36], [-4.2, 5.17, 20.39], [-4.2, 1.61, 20.39], [-1.4, 3.39, 20.97], [-4.2, 0.0, 23.09], [-1.4, 5.0, 23.67], [-1.4, 1.78, 23.67], [-2.8, 3.39, 24.7], [-5.6, 3.39, 24.7], [-4.2, 1.78, 25.73], [-4.2, 5.0, 25.73], [-1.4, 0.0, 26.3], [-4.19, 3.38, 28.39], [-1.37, 1.63, 29.05], [-1.36, 5.15, 29.05], [-2.78, 6.78, 30.03], [-5.6, 6.77, 30.03], [-4.18, 5.12, 30.98], [-4.19, 1.64, 31.0], [-1.44, 3.39, 31.65], [-15.42, 3.39, 7.27], [-12.61, 1.62, 7.6], [-12.61, 5.17, 7.61], [-14.01, 0.01, 8.66], [-0.0, 0.01, 8.65], [-15.41, 5.17, 9.72], [-15.41, 1.62, 9.72], [-12.61, 3.39, 10.3], [-15.41, 0.0, 12.43], [-12.61, 5.0, 13.0], [-12.61, 1.78, 13.0], [-14.01, 3.39, 14.03], [0.0, 3.39, 14.03], [-15.41, 1.78, 15.06], [-15.41, 5.0, 15.06], [-12.61, 0.0, 15.64], [-15.41, 3.39, 17.76], [-12.61, 1.61, 18.34], [-12.61, 5.17, 18.34], [-14.01, 0.0, 19.36], [0.0, 0.0, 19.36], [-15.41, 5.17, 20.39], [-15.41, 1.61, 20.39], [-12.61, 3.39, 20.97], [-15.41, 0.0, 23.09], [-12.61, 5.0, 23.67], [-12.61, 1.78, 23.67], [-14.01, 3.39, 24.7], [0.0, 3.39, 24.7], [-15.41, 1.78, 25.73], [-15.41, 5.0, 25.73], [-12.61, 0.0, 26.3], [-15.41, 3.39, 28.45], [-12.62, 1.63, 29.03], [-12.63, 5.15, 29.03], [-14.02, 6.78, 30.04], [-16.78, 0.0, 30.05], [-15.38, 5.16, 31.11], [-15.39, 1.62, 31.12], [-12.58, 3.4, 31.63], [-13.05, 6.14, 56.73], [-13.05, 1.72, 54.6], [-15.16, 5.05, 54.58], [-13.06, 3.97, 53.02], [-15.16, 0.62, 53.04], [-13.05, 6.29, 51.47], [-15.15, 2.9, 51.46], [-15.15, 5.23, 49.08], [-13.05, 1.85, 49.08], [-15.15, 0.7, 46.64], [-13.05, 4.08, 46.64], [-15.15, 2.97, 45.1], [-13.05, 6.36, 45.1], [-15.15, 5.25, 43.55], [-13.05, 1.87, 43.55], [-13.05, 4.1, 41.11], [-15.15, 0.72, 41.11], [-13.06, 6.42, 38.63], [-15.14, 3.11, 38.69], [-13.05, 1.99, 37.16], [-15.15, 5.34, 37.05], [-13.04, 4.22, 35.45], [-15.14, 0.94, 35.67], [-13.12, 6.77, 33.4], [-0.44, 6.14, 56.73], [-0.44, 1.72, 54.6], [-2.55, 5.05, 54.58], [-0.44, 3.97, 53.02], [-2.55, 0.62, 53.04], [-0.44, 6.29, 51.47], [-2.54, 2.9, 51.46], [-2.54, 5.23, 49.08], [-0.44, 1.85, 49.08], [-2.54, 0.7, 46.64], [-0.44, 4.08, 46.64], [-2.54, 2.97, 45.1], [-0.44, 6.36, 45.1], [-2.54, 5.25, 43.55], [-0.44, 1.87, 43.55], [-0.44, 4.1, 41.11], [-2.54, 0.72, 41.11], [-0.42, 6.42, 38.64], [-2.52, 3.09, 38.71], [-0.43, 2.0, 37.17], [-2.54, 5.34, 37.09], [-0.47, 4.22, 35.48], [-2.51, 0.95, 35.67], [-0.36, 6.76, 33.46], [-4.65, 6.14, 56.73], [-4.65, 1.72, 54.6], [-6.75, 5.05, 54.58], [-4.65, 3.97, 53.02], [-6.75, 0.62, 53.04], [-4.64, 6.29, 51.47], [-6.75, 2.9, 51.46], [-6.74, 5.23, 49.08], [-4.64, 1.85, 49.08], [-6.74, 0.7, 46.64], [-4.64, 4.08, 46.64], [-6.74, 2.97, 45.1], [-4.64, 6.36, 45.1], [-6.74, 5.25, 43.55], [-4.64, 1.87, 43.55], [-4.64, 4.1, 41.11], [-6.74, 0.72, 41.11], [-4.63, 6.43, 38.68], [-6.75, 3.08, 38.73], [-4.63, 2.0, 37.21], [-6.74, 5.34, 37.12], [-4.66, 4.21, 35.58], [-6.75, 0.96, 35.7], [-4.64, 6.73, 33.61], [-8.85, 6.14, 56.73], [-8.85, 1.72, 54.6], [-10.95, 5.05, 54.58], [-8.85, 3.97, 53.02], [-10.95, 0.62, 53.04], [-8.85, 6.29, 51.47], [-10.95, 2.9, 51.46], [-10.95, 5.23, 49.08], [-8.85, 1.85, 49.08], [-10.95, 0.7, 46.64], [-8.85, 4.08, 46.64], [-10.95, 2.97, 45.1], [-8.85, 6.36, 45.1], [-10.95, 5.25, 43.55], [-8.85, 1.87, 43.55], [-8.85, 4.1, 41.11], [-10.95, 0.72, 41.11], [-8.87, 6.43, 38.67], [-10.97, 3.1, 38.7], [-8.86, 2.0, 37.2], [-10.95, 5.34, 37.06], [-8.81, 4.21, 35.55], [-10.98, 0.94, 35.66], [-8.87, 6.74, 33.57]], "largest_force_eV_per_A": 0.034}, "notes_on_the_results": {"warnings": ["Alone, the slab of RbLuSe₂ has states deep in its gap, as a face that isn't fully reconstructed does. Its bare levels, the dipole and the work may therefore be far from a real surface's, and so may the line-up where the crystals hardly bond.", "In r²SCAN's narrower gaps the two crystals' bands overlap, so charge that passes between them may make the offsets too small."]}, "run_times": ["structure search with the learned potential PET-MAD and D3 (216 atoms): 213 s on 16 vCPUs (AMD EPYC).", "r²SCAN+rVV10 potentials and edges of a bulk crystal in our DFT code (8 atoms): 9 s on 16 vCPUs (Intel Xeon).", "HSE06 band edges of a bulk crystal in our DFT code (8 atoms): 12 s on 16 vCPUs (AMD EPYC).", "r²SCAN+rVV10 potentials and edges of a bulk crystal in our DFT code (4 atoms): 6 s on 16 vCPUs (AMD EPYC).", "HSE06 band edges of a bulk crystal in our DFT code (4 atoms): 39 s on 16 vCPUs (AMD EPYC).", "r²SCAN+rVV10 relaxation of a slab in our DFT code (216 atoms): 13,719 s on 60 vCPUs (Intel Xeon).", "r²SCAN+rVV10 single point of a slab in our DFT code (216 atoms): 4,168 s on 60 vCPUs (Intel Xeon).", "r²SCAN+rVV10 relaxation of a slab in our DFT code (120 atoms): 643 s on 16 vCPUs (Intel Xeon).", "r²SCAN+rVV10 single point of a slab in our DFT code (120 atoms): 228 s on 16 vCPUs (Intel Xeon).", "r²SCAN+rVV10 relaxation of a slab in our DFT code (96 atoms): 2,620 s on 16 vCPUs (Intel Xeon).", "r²SCAN+rVV10 single point of a slab in our DFT code (96 atoms): 962 s on 16 vCPUs (Intel Xeon)."]}